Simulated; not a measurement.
{"series": "A film of ZrO₂, 8 cation planes thick, at the polar bulk's lattice, between N-ended TiN(111) electrodes", "what_changes": "the film's phase, on a face of the fluorite's cube", "about": "These values are gathered from the members' own records, and the series may have further members that aren't given here. A pair of members is compared in the methods that have both. The methods disagree on it if two put it in opposite orders, each by more than any stated margin, and it's otherwise too close to tell if one is within that margin. Signs are counted likewise. A percentage is null where the mean size is within the margin. Agreement between methods doesn't show that they're right.", "quantities": [{"quantity": "the mean of the two faces' electron barriers, with HSE06's band edges, in eV", "methods_and_checks": ["Each is a shorted, periodic stack at 0 K, relaxed in r²SCAN+rVV10 in VASP from one domain, with interfaces that the learned potential PET-MAD proposed. The other methods are single points on that structure. The electrodes are strained onto the film, by amounts and in cells that can differ between members. An alloy is one ordered arrangement. A stack with an electrode of pure Fe, Co or Ni has collinear spin, and any other has no spin, even if it's magnetic. A barrier is the distance from the Fermi level to the film's band edge, extrapolated to its outermost cations along the straight line of the electrostatic potential at its middle's atoms, whose slope is the field. In a polar (001) fluorite that line is fitted with a tail from each face, which falls to 31% a plane, so its field is the one that the middle would have without the faces' distortions. The values with HSE06's edges are r²SCAN+rVV10's, moved by HSE06's shift of the edge in the film's bulk, so for one bulk their changes are r²SCAN+rVV10's own. These ideal interfaces miss our marks against measured ones, which are rough, oxidised and full of defects. Our 52 barriers with HSE06's edges are a mean of 0.6 eV (28%) off, counting three that we couldn't calculate as wholly wrong, and their changes between electrodes 0.47 eV (94%), with 71% of signs right. In GaN the Fermi level always came out too near the valence band, by up to 1.2 eV. In our own tests, HSE06 in the whole stack differed from its edges alone by a mean of 0.15 eV, and by up to 0.7 (25%). An electrode twice as thick moved two stacks' barriers by up to 0.07 eV (3%), and Quantum ESPRESSO matched VASP's PBEsol barriers to a mean of 0.01 eV (under 1%). Faces of nearly the same energy can have very different barriers, and the search can miss a lower one. Between HfO₂, Hf₀.₅Zr₀.₅O₂ and ZrO₂ on one electrode, beyond the usual shift between those films, 30% of the barriers differed by over 0.25 eV (14% of their mean), and the worst by 2.5 eV, which can reverse the change on switching. So such a difference may come from the face that was found, and not from the film or electrode."], "members": [{"member": "polar (Pca2₁)", "note": "The film is reconstructed at a face, which can move a barrier by several tenths of an eV. It has doubts on a distorted electrode.", "HSE06's edges on r²SCAN+rVV10's line-up": 3.59}, {"member": "tetragonal (P4₂/nmc)", "note": "The film is reconstructed at a face, which can move a barrier by several tenths of an eV. It has doubts on a distorted electrode.", "HSE06's edges on r²SCAN+rVV10's line-up": 2.2}]}, {"quantity": "the mean of the two faces' electron barriers, in eV", "methods_and_checks": ["Each is a shorted, periodic stack at 0 K, relaxed in r²SCAN+rVV10 in VASP from one domain, with interfaces that the learned potential PET-MAD proposed. The other methods are single points on that structure. The electrodes are strained onto the film, by amounts and in cells that can differ between members. An alloy is one ordered arrangement. A stack with an electrode of pure Fe, Co or Ni has collinear spin, and any other has no spin, even if it's magnetic. A barrier is the distance from the Fermi level to the film's band edge, extrapolated to its outermost cations along the straight line of the electrostatic potential at its middle's atoms, whose slope is the field. In a polar (001) fluorite that line is fitted with a tail from each face, which falls to 31% a plane, so its field is the one that the middle would have without the faces' distortions. These ideal interfaces miss our marks against measured ones, which are rough, oxidised and full of defects. Our 52 barriers with HSE06's edges are a mean of 0.6 eV (28%) off, counting three that we couldn't calculate as wholly wrong, and their changes between electrodes 0.47 eV (94%), with 71% of signs right. In GaN the Fermi level always came out too near the valence band, by up to 1.2 eV. In our own tests, HSE06 in the whole stack differed from its edges alone by a mean of 0.15 eV, and by up to 0.7 (25%). An electrode twice as thick moved two stacks' barriers by up to 0.07 eV (3%), and Quantum ESPRESSO matched VASP's PBEsol barriers to a mean of 0.01 eV (under 1%). Faces of nearly the same energy can have very different barriers, and the search can miss a lower one. Between HfO₂, Hf₀.₅Zr₀.₅O₂ and ZrO₂ on one electrode, beyond the usual shift between those films, 30% of the barriers differed by over 0.25 eV (14% of their mean), and the worst by 2.5 eV, which can reverse the change on switching. So such a difference may come from the face that was found, and not from the film or electrode."], "members": [{"member": "polar (Pca2₁)", "note": "The film is reconstructed at a face, which can move a barrier by several tenths of an eV. It has doubts on a distorted electrode.", "r²SCAN+rVV10": 3.18, "PBEsol": 2.83, "LDA": 2.81, "RPBE": 2.87, "TASK": 3.61}, {"member": "tetragonal (P4₂/nmc)", "note": "The film is reconstructed at a face, which can move a barrier by several tenths of an eV. It has doubts on a distorted electrode.", "r²SCAN+rVV10": 1.78, "PBEsol": 1.56, "LDA": 1.54, "RPBE": 1.59, "TASK": 2.06}], "agreement": {"margin": 0.05, "all methods": {"on_each_member's_sign": {"agree": 2, "disagree": 0}, "on_each_pair's_order": {"agree": 1, "disagree": 0}}, "PBEsol against r²SCAN+rVV10": {"on_each_member's_sign": {"agree": 2, "disagree": 0}, "on_each_pair's_order": {"agree": 1, "disagree": 0}, "mean_difference": -0.285, "mean_absolute_difference_as_percent_of_the_mean_size": 11.5, "mean_absolute_difference_in_changes_between_members_as_percent_of_their_mean_size": 9.3}, "LDA against r²SCAN+rVV10": {"on_each_member's_sign": {"agree": 2, "disagree": 0}, "on_each_pair's_order": {"agree": 1, "disagree": 0}, "mean_difference": -0.305, "mean_absolute_difference_as_percent_of_the_mean_size": 12.3, "mean_absolute_difference_in_changes_between_members_as_percent_of_their_mean_size": 9.3}, "RPBE against r²SCAN+rVV10": {"on_each_member's_sign": {"agree": 2, "disagree": 0}, "on_each_pair's_order": {"agree": 1, "disagree": 0}, "mean_difference": -0.25, "mean_absolute_difference_as_percent_of_the_mean_size": 10.1, "mean_absolute_difference_in_changes_between_members_as_percent_of_their_mean_size": 8.6}, "TASK against r²SCAN+rVV10": {"on_each_member's_sign": {"agree": 2, "disagree": 0}, "on_each_pair's_order": {"agree": 1, "disagree": 0}, "mean_difference": 0.355, "mean_absolute_difference_as_percent_of_the_mean_size": 14.3, "mean_absolute_difference_in_changes_between_members_as_percent_of_their_mean_size": 10.7}}}]}